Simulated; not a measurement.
{"series": "Core-level shifts of B in germanium", "what_changes": "its site, its partner and the charge", "about": "These values are gathered from the members' own records, and the series may have further members that aren't given here. A pair of members is compared in the methods that have both. The methods disagree on it if two put it in opposite orders, each by more than any stated margin, and it's otherwise too close to tell if one is within that margin. Signs are counted likewise. A percentage is null where the mean size is within the margin. Agreement between methods doesn't show that they're right.", "quantities": [{"quantity": "its B 1s shift, against the line of B_Ge(-1) in the same crystal, in eV", "methods_and_checks": ["Each is a ΔSCF shift in VASP, with a whole core hole, on r²SCAN's structure in a cell of 216 sites, and is positive for a higher binding energy. A small v is a vacancy. This method missed its lab check: r²SCAN's shifts of hosts' atoms were a mean 56% off those measured for the same bonds at surfaces, at interfaces and in films, mostly too large at charged defects and too small at neutral ones, and its shifts of guests were 89% off. That of Si–H in silicon had the wrong sign, and no metal's line was checked. In our test on one pair of gas molecules, the frozen core of this PAW file for B made the B 1s shift 7% larger than all-electron ΔSCF's in PySCF. With one k-point, atoms that should be alike beside a deep defect in silicon can differ in their places and shifts, and the most shifted of them is the one given. This host's narrow gap probably gives it the same error."], "members": [{"member": "As_Ge–B_Ge(0)", "note": "The B has 3 Ge at 2.15 Å and 1 As at 2.18 Å.", "r²SCAN": 0.65, "HSE06": 0.67, "PBEsol": 0.59}, {"member": "B_Ge–Bi_Ge(0)", "note": "The B has 3 Ge at 2.13 Å and 1 Bi at 2.41 Å.", "r²SCAN": 0.41, "HSE06": 0.44, "PBEsol": 0.38}, {"member": "B_Ge–F_i(0)", "note": "The B has 1 F at 1.50 Å and 3 Ge at 2.13 to 2.14 Å.", "r²SCAN": 1.41, "HSE06": 1.41, "PBEsol": 1.32}, {"member": "B_Ge–H_i(0)", "note": "The B has 1 H at 1.31 Å and 3 Ge at 2.12 to 2.13 Å. With the hole the lowest empty level lies only 0.16 eV in r²SCAN and 0.08 eV in PBEsol above the highest filled one, at this k-point, and the far atoms feel only part of the charge that they do of a hole in the perfect crystal (71% in r²SCAN and 64% in PBEsol). So some charge may have fallen towards that hole, or another final state may lie close by, and this shift is less sure.", "r²SCAN": 0.38, "HSE06": 0.44, "PBEsol": 0.25}, {"member": "B_Ge–Li_i(0)", "note": "The B has 4 Ge at 2.15 to 2.19 Å and 1 Li at 2.29 Å.", "r²SCAN": 0.42, "HSE06": 0.43, "PBEsol": 0.39}, {"member": "B_Ge–O_i(-1)", "note": "The B has 1 O at 1.37 Å and 3 Ge at 2.15 to 2.17 Å.", "r²SCAN": 0.61, "HSE06": 0.55, "PBEsol": 0.53}, {"member": "B_Ge–P_Ge(0)", "note": "The B has 1 P at 2.06 Å and 3 Ge at 2.17 Å.", "r²SCAN": 0.68, "HSE06": 0.69, "PBEsol": 0.62}, {"member": "B_Ge–Sb_Ge(0)", "note": "The B has 3 Ge at 2.14 Å and 1 Sb at 2.33 Å.", "r²SCAN": 0.45, "HSE06": 0.46, "PBEsol": 0.41}, {"member": "B_Ge–Si_Ge(-1)", "note": "The B has 1 Si at 2.08 Å and 3 Ge at 2.15 to 2.16 Å.", "r²SCAN": -0.09, "HSE06": -0.09, "PBEsol": -0.09}, {"member": "B_Ge–Sn_Ge(-1)", "note": "The B has 3 Ge at 2.12 Å and 1 Sn at 2.30 Å.", "r²SCAN": -0.18, "HSE06": -0.18, "PBEsol": -0.15}], "agreement": {"margin": 0.1, "all methods": {"on_each_member's_sign": {"agree": 9, "disagree": 0, "too_close_to_tell": 1}, "on_each_pair's_order": {"agree": 34, "disagree": 0, "too_close_to_tell": 11}}, "HSE06 against r²SCAN": {"on_each_member's_sign": {"agree": 9, "disagree": 0, "too_close_to_tell": 1}, "on_each_pair's_order": {"agree": 34, "disagree": 0, "too_close_to_tell": 11}, "mean_difference": 0.008, "mean_absolute_difference_as_percent_of_the_mean_size": 3.8, "mean_absolute_difference_in_changes_between_members_as_percent_of_their_mean_size": 6.5}, "PBEsol against r²SCAN": {"on_each_member's_sign": {"agree": 9, "disagree": 0, "too_close_to_tell": 1}, "on_each_pair's_order": {"agree": 35, "disagree": 0, "too_close_to_tell": 10}, "mean_difference": -0.049, "mean_absolute_difference_as_percent_of_the_mean_size": 10.4, "mean_absolute_difference_in_changes_between_members_as_percent_of_their_mean_size": 11.2}}}]}